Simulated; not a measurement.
{"step": "MoOF* → MoF* + O*", "face": "Mo(321)", "method": "r²SCAN+rVV10 single points in two plane-wave PAW programs, our DFT code and VASP 6.6.1 (at 600 eV, mostly on its GW or hard potentials, with real-space projectors and from a rough start in RPBE), on a saddle and the minima on its two sides, as rev-vdW-DF2 made them from a learned potential's path. They share the slab of 66 atoms, the k-mesh and the smearing. Both values are without spin, so that they can be compared. rev-vdW-DF2 found no moment at the saddle, though r²SCAN may have a lower, magnetic state. The minima needn't be the lowest states of the reactants and products, and a star marks what is adsorbed. This tests the programs, and says nothing of the functional's own error.", "bonded": {"before": "Mo to 6 Mo; O to 3 Mo", "top": "Mo to 6 Mo; O to 2 Mo", "after": "Mo to 6 Mo; O to 2 Mo"}, "top_above_the_minimum_before_it_eV": {"our DFT code": 0.236, "VASP": 0.232, "difference": "0.004 eV, 1.7% of their mean size"}, "top_above_the_minimum_after_it_eV": {"our DFT code": 0.623, "VASP": 0.621, "difference": "0.002 eV, 0.3% of their mean size"}, "run_times": ["r²SCAN+rVV10 single point on a slab in our DFT code, with a search for lower electronic states, 3 runs (69 atoms): 126 to 245 s each on 16 vCPUs (AMD EPYC, Intel Xeon)."]}